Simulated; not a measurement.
{"reaction": "TaF5 + Si2H6 → TaHF4 + SiH3SiH2F", "what": "Exchange of ligands in the gas: F on Ta changes places with H on the Si of Si2H6.", "about": "One reaction of two uncharged molecules in the gas. The first is a precursor for atomic layer or chemical vapour deposition, a fragment of one or the product of its earlier exchanges, and the other a co-reactant, etchant, by-product or radical that it may meet. Such reactions run where doses overlap, and are only analogues of those on a surface. The reaction was listed by rule, so the same pair may react faster in another way, and its molecules may never have been made. Each is taken as a monomer, though some, such as BH3 and many of Al's, dimerise. Formulas show which atoms are joined, and no multiple bonds.", "method": {"program": "PySCF 2.15.1, in Gaussian basis sets with density fitting. Elements beyond Kr have scalar-relativistic core potentials, and lighter ones no relativity.", "search": "The learned potential OrbMol-v2 searched each molecule's shapes, conformers and spins. It sought the path from random guesses with the bonds half made, and by drawing the free molecules together, and followed each saddle down on both sides. Isomers of one complex are taken to interconvert freely.", "structures": "The lowest few forms of each molecule and the lowest path's saddles were relaxed in ωB97X-D3(BJ), in def2-TZVP with def2-SVP on C and H. So were that path's intermediates, and the reactants' complex and the deepest one where the potential binds them by over 34 kJ/mol, in one whole spin. That functional also gave the harmonic vibrations (by finite differences), the dipoles, the Mayer bond orders and the Hirshfeld charges, whose free atoms are spherical, spin-restricted Hartree–Fock ones.", "energies": "Single points on those structures in def2-TZVPD, with no counterpoise correction. ωB97M-V is the main method, and each molecule has the spin that is lowest in it. Open shells are unrestricted, and so is a singlet saddle, pair's complex or molecule with a partly filled d shell, where ωB97X-D3(BJ) finds that lower. Those states were tested for stability only in that functional, from which the others start. The d⁰ molecules of Cr, Ru and Os were tested too, unless a doubt says otherwise, but are taken as open shells only where all four functionals prefer that by 8 kJ/mol or more, since exact exchange favours it. Other singlet molecules are restricted and untested. r²SCAN has no exact exchange, and usually puts barriers too low. Spin–orbit coupling is left out, but for the levels of free O, OH and halogen atoms, which are from separate first-order PBE0 runs in our DFT code.", "CCSD(T)": "On restricted Hartree–Fock orbitals with a frozen core, in def2-TZVPP, plus MP2's change on going to def2-QZVPP. It isn't extrapolated to a complete basis. Transition metals' outer s and p shells, and the d shells of Ga to Br and In to I, are correlated in these valence bases with no counterpoise correction, which overbinds their saddles and complexes (by up to 26 kJ/mol, or 39%, in a few tests in MP2).", "thermal_terms": "Ideal gases at 1 bar, of rigid rotors with unscaled harmonic vibrations, each in one conformer. The entropy of modes under about 100 cm⁻¹ is damped by Grimme's formula. All the methods share these terms.", "rates": "Transition-state theory from the free reactants over each saddle, with Eckart's tunnelling. That is in series with their meeting, as hard spheres 5 Å across, and with the products' parting, by detailed balance with such a meeting (or for a single product, with its falling apart at kT/h). They're forward rates, in the limit of high pressure, with any complex in a steady state. An error of 10 kJ/mol changes one eightfold at 300 °C. The shared entropies' error can be tenfold too, and isn't in the spread."}, "known_errors": ["Against measurements on small molecules, ωB97M-V missed three of our five marks. Its reaction enthalpies are off by 7 kJ/mol on average (8%) in 27 cases with no transition metal, which passed, and by 20 (24%) in 14 with one, which missed. Its 16 rates of abstraction are off threefold on average, which passed. Its 12 other rates are off twentyfold, and their changes between like cases by 106%, which missed. The worst are its only two of transition metals: Ti(NMe2)4 with NH3 is ten million times too slow, for no known reason, and Fe(CO)4 with H2, which changes spin, 20,000 times too fast. Its 20 activation energies are off by 7 kJ/mol (42%), which missed. In that order CCSD(T), which lacks that Ti case, is off by 6%, 16%, elevenfold, eightfold and 21%. Four more cases have no calculated rate. Nearly all the rates are of silanes and germanes, and none is of Mo, W, Ru, Rh or Ir, nor of an exchange between centres, a silylation, an addition to an oxo or a transfer of O.", "In 47 random cases with a rate, most of them small, a separate search from other random starts gave one over ten times higher in 1 (2%), by 300,000 times, and over ten times lower in 2.", "DFT refines only the potential's lowest saddle for a stage, unless that fails. "], "molecules": {"TaF5": {"spin": "singlet", "reacting_bonds": ["Ta–F 1.85 Å, order 1.07"], "charges_e": ["Ta +1.04"], "dipole_D": 0.01, "symmetry_number": 6}, "Si2H6": {"spin": "singlet", "reacting_bonds": ["Si–H 1.49 Å, order 0.95"], "charges_e": ["Si +0.20"], "dipole_D": 0.0, "symmetry_number": 6}, "TaHF4": {"spin": "singlet", "reacting_bonds": ["Ta–H 1.75 Å, order 0.98"], "charges_e": ["Ta +0.94"], "dipole_D": 0.06, "symmetry_number": 2}, "SiH3SiH2F": {"spin": "singlet", "reacting_bonds": ["Si–F 1.61 Å, order 1.06"], "charges_e": ["Si +0.33"], "dipole_D": 1.31, "symmetry_number": 1}}, "reaction_enthalpy_at_298_K_kJ_mol": {"ωB97M-V": 52.9, "PW6B95-D3(BJ)": 53.9, "PBE0-D3(BJ)": 57.4, "r²SCAN-D4": 64.2, "CCSD(T)": 54.8, "range": "11.3 kJ/mol, 20% of their mean size", "signs": "agree"}, "of_which_zero_point_kJ_mol": 1.9, "reaction_entropy_at_298_K_J_mol_K": 26.7, "ωB97M-V_reaction_free_energy_at_1_bar_kJ_mol": {"100 °C": 42.9, "200 °C": 40.4, "300 °C": 37.8, "400 °C": 35.3}, "paths": [{"whole_spin": "singlet", "tries": 192, "path": "The lowest found. A lower one may exist.", "stages": [{"saddle_between": "the reactants' complex and the products' complex, by descents in DFT", "imaginary_mode_cm-1": "268i", "enthalpy_over_the_free_reactants_at_298_K_kJ_mol": {"ωB97M-V": 64.4, "PW6B95-D3(BJ)": 62.0, "PBE0-D3(BJ)": 67.4, "r²SCAN-D4": 67.0, "CCSD(T)": 66.9, "range": "5.4 kJ/mol, 8% of their mean size", "signs": "agree"}, "of_which_zero_point_kJ_mol": 6.6, "entropy_at_298_K_J_mol_K": -155.1, "parting": ["Ta–F 2.06 Å, order 0.50", "Si–H 1.72 Å, order 0.44"], "forming": ["Ta–H 1.89 Å, order 0.50", "Si–F 1.90 Å, order 0.50"], "other_bonds_between_the_two": ["Ta–Si 3.06 Å, order 0.16"], "charge_on_the_first_reactants_atoms_e": -0.03, "structure_Å": "Ta 0.00 0.00 0.00; F 1.91 -0.27 0.73; F -1.53 0.54 -0.89; F 0.52 -1.10 -1.42; F -0.11 1.45 1.19; F -0.53 -1.33 1.18; Si 2.87 1.02 -0.27; H 1.25 1.15 -0.82; H 4.03 0.13 0.01; H 3.12 1.39 -1.70; Si 2.80 2.90 1.09; H 4.14 3.54 1.05; H 2.47 2.52 2.48; H 1.79 3.86 0.56"}], "lowest_complexes_found": [{"what": "the products' complex", "enthalpy_over_the_free_reactants_at_298_K_kJ_mol": {"ωB97M-V": 18.1, "PW6B95-D3(BJ)": 20.0, "PBE0-D3(BJ)": 30.1, "r²SCAN-D4": 31.9, "range": "13.8 kJ/mol, 55% of their mean size", "signs": "agree"}, "entropy_at_298_K_J_mol_K": -141.8, "parting": ["Ta–F 2.29 Å, order 0.23", "Si–H 2.57 Å, order 0.03"], "forming": ["Ta–H 1.78 Å, order 0.92", "Si–F 1.67 Å, order 0.82"], "charge_on_the_first_reactants_atoms_e": -0.12}]}], "rates": {"°C": [100, 200, 300, 400], "log10_rate_constant_cm3_per_molecule_and_s": {"ωB97M-V": [-23.6, -21.6, -20.2, -19.3], "PW6B95-D3(BJ)": [-23.2, -21.3, -20.0, -19.1], "PBE0-D3(BJ)": [-24.0, -21.9, -20.5, -19.5], "r²SCAN-D4": [-23.9, -21.9, -20.5, -19.5], "CCSD(T)": [-23.9, -21.9, -20.5, -19.5], "range": [0.8, 0.6, 0.5, 0.4]}, "ωB97M-V_log10_chance_per_collision": [-14.1, -12.1, -10.8, -9.9], "ωB97M-V_limited_at_300_°C_by": "a saddle", "ωB97M-V_tunnelling_factor_at_the_highest_saddle": [1.0, 1.0, 1.0, 1.0]}, "run_times": ["search over shapes, conformers and spins, with the learned potential OrbMol-v2, 4 runs (6 to 8 atoms): 16 to 38 s each on 4 vCPUs (AMD EPYC, Intel Xeon).", "ωB97X-D3(BJ) relaxations and vibrations, and single points in four functionals, in PySCF, 2 runs (6 atoms): 101 to 149 s each on 8 vCPUs (AMD EPYC).", "ωB97X-D3(BJ) relaxations and vibrations, and single points in four functionals, in PySCF, 2 runs (8 atoms): 60 to 95 s each on 4 vCPUs (AMD EPYC).", "search for a reaction's path, with the learned potential OrbMol-v2, 2 runs (14 atoms): 467 to 532 s each on 16 vCPUs (AMD EPYC).", "ωB97X-D3(BJ) saddle search and vibrations, and single points in four functionals, in PySCF (14 atoms): 2,271 s on 16 vCPUs (AMD EPYC).", "ωB97X-D3(BJ) relaxation of a complex, its vibrations, and single points in four functionals, in PySCF (14 atoms): 752 s on 16 vCPUs (Intel Xeon).", "CCSD(T) in a triple-zeta basis, and MP2 in that and a quadruple-zeta one, in PySCF (14 atoms): 2,446 s on 32 vCPUs (AMD EPYC).", "CCSD(T) in a triple-zeta basis, and MP2 in that and a quadruple-zeta one, in PySCF, 2 runs (6 atoms): 172 to 641 s each on 8 vCPUs (AMD EPYC).", "CCSD(T) in a triple-zeta basis, and MP2 in that and a quadruple-zeta one, in PySCF, 2 runs (8 atoms): 59 to 89 s each on 4 vCPUs (AMD EPYC)."]}